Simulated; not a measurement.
{"series": "Local modes of an interstitial N paired with another defect, in wurtzite GaN", "what_changes": "the partner, with the pair's charge", "about": "These values are gathered from the members' own records, and the series may have further members that aren't given here. A pair of members is compared in the methods that have both. The methods disagree on it if two put it in opposite orders, each by more than any stated margin, and it's otherwise too close to tell if one is within that margin. Signs are counted likewise. A percentage is null where the mean size is within the margin. Agreement between methods doesn't show that they're right.", "quantities": [{"quantity": "the harmonic wavenumber of the highest local vibrational mode of the defect's light atoms and their neighbours, in cm⁻¹", "methods_and_checks": ["Plane-wave PAW DFT in VASP, by finite displacements, in cells of 64 to 224 sites. Each method relaxes the defect itself, on one fixed lattice. A mode counts as local only outside the host's phonon bands, so a defect with none may still vibrate faster than one whose mode lies in a gap between them. Another method's value is for the mode that is highest in r²SCAN, though it may not be that method's own highest. It's r²SCAN's value times their ratio, which may be from a smaller cell or fewer k-points. A small v is a vacancy. For modes of heavier atoms, r²SCAN passed a check against 45 measured lines in semiconductors, with none in an oxide. It found no mode for one. Its harmonic values of the rest were 2.0% off on average and 9% at worst, and its changes between defects in one host were 8% off, with the right sign in 269 of the 270 that were over 3%. HSE06 was about 2% off, and PBEsol and RPBE 3 to 4% too low."], "members": [{"member": "B_Ga–N_i(+1)", "note": "In r²SCAN it lies 98% above the host's phonon bands. The light atom with the largest share is N (51%), which is nearest to N at 1.27 Å and B at 1.62 Å.", "r²SCAN": 1467.0, "HSE06": 1541.0, "PBEsol": 1460.0, "RPBE": 1447.0}, {"member": "B_Ga–N_i(+2)", "note": "In r²SCAN it lies 81% above the host's phonon bands. The light atom with the largest share is N (55%), which is nearest to N at 1.40 Å and N at 1.40 Å.", "r²SCAN": 1341.0, "HSE06": 1375.0, "PBEsol": 1332.0, "RPBE": 1331.0}, {"member": "B_Ga–N_i(+3)", "note": "In r²SCAN it lies 77% above the host's phonon bands. The light atom with the largest share is N (61%), which is nearest to N at 1.32 Å and N at 1.32 Å.", "r²SCAN": 1317.0, "HSE06": 1371.0, "PBEsol": 1303.0, "RPBE": 1299.0}, {"member": "B_Ga–N_i(-1)", "note": "In r²SCAN it lies 67% above the host's phonon bands. The light atom with the largest share is N (56%), which is nearest to B at 1.44 Å and N at 1.48 Å.", "r²SCAN": 1241.0, "HSE06": 1280.0, "PBEsol": 1234.0, "RPBE": 1228.0}, {"member": "B_Ga–N_i(0)", "note": "In r²SCAN it lies 75% above the host's phonon bands. The light atom with the largest share is N (61%), which is nearest to N at 1.36 Å and B at 1.50 Å.", "r²SCAN": 1295.0, "HSE06": 1359.0, "PBEsol": 1292.0, "RPBE": 1283.0}, {"member": "N_i–N_i(+1)", "note": "In r²SCAN it lies 69% above the host's phonon bands. The light atom with the largest share is N (54%), which is nearest to N at 1.35 Å and N at 1.40 Å.", "r²SCAN": 1256.0, "HSE06": 1317.0, "PBEsol": 1225.0, "RPBE": 1214.0}, {"member": "N_i–N_i(+2)", "note": "In r²SCAN it lies 87% above the host's phonon bands. The light atom with the largest share is N (57%), which is nearest to N at 1.28 Å and N at 1.34 Å.", "r²SCAN": 1387.0, "HSE06": 1496.0, "PBEsol": 1387.0, "RPBE": 1365.0}, {"member": "N_i–N_i(0)", "note": "In r²SCAN it lies 110% above the host's phonon bands. The light atom with the largest share is N (50%), which is nearest to N at 1.24 Å and N at 1.36 Å.", "r²SCAN": 1555.0, "HSE06": 1652.0, "PBEsol": 1533.0, "RPBE": 1517.0}, {"member": "Al_Ga–N_i(+1)", "note": "In r²SCAN it lies 103% above the host's phonon bands. The light atom with the largest share is N (51%), which is nearest to N at 1.27 Å and Al at 1.89 Å.", "r²SCAN": 1504.0, "HSE06": 1578.0, "PBEsol": 1488.0, "RPBE": 1479.0}, {"member": "Al_Ga–N_i(+2)", "note": "In r²SCAN it lies 154% above the host's phonon bands. The light atom with the largest share is N (52%), which is nearest to N at 1.18 Å and Al at 1.90 Å.", "r²SCAN": 1882.0, "RPBE": 1790.0}, {"member": "Al_Ga–N_i(+3)", "note": "In r²SCAN it lies 189% above the host's phonon bands. The light atom with the largest share is N (51%), which is nearest to N at 1.12 Å and Al at 1.93 Å.", "r²SCAN": 2143.0, "HSE06": 2337.0, "PBEsol": 2057.0, "RPBE": 2040.0}, {"member": "Al_Ga–N_i(-1)", "note": "In r²SCAN it lies 44% above the host's phonon bands. The light atom with the largest share is N (69%), which is nearest to N at 1.49 Å and Ga at 1.81 Å.", "r²SCAN": 1071.0, "HSE06": 1117.0, "PBEsol": 1064.0, "RPBE": 1056.0}, {"member": "Al_Ga–N_i(0)", "note": "In r²SCAN it lies 67% above the host's phonon bands. The light atom with the largest share is N (55%), which is nearest to N at 1.37 Å and Al at 1.85 Å.", "r²SCAN": 1242.0, "HSE06": 1312.0, "PBEsol": 1232.0, "RPBE": 1207.0}, {"member": "Si_Ga–N_i(+1)", "note": "In r²SCAN it lies 72% above the host's phonon bands. The light atom with the largest share is N (56%), which is nearest to N at 1.35 Å and Si at 1.69 Å.", "r²SCAN": 1279.0, "HSE06": 1338.0, "PBEsol": 1278.0, "RPBE": 1268.0}, {"member": "Si_Ga–N_i(0)", "note": "In r²SCAN it lies 56% above the host's phonon bands. The light atom with the largest share is N (65%), which is nearest to N at 1.45 Å and Si at 1.66 Å.", "r²SCAN": 1158.0, "HSE06": 1201.0, "PBEsol": 1145.0, "RPBE": 1143.0}, {"member": "P_N–N_i(-1)", "note": "In r²SCAN it lies 45% above the host's phonon bands. The light atom with the largest share is N (45%), which is nearest to N at 1.44 Å and Ga at 1.86 Å. The two parts aren't bonded to each other, but lie on opposite sides of one Ga.", "r²SCAN": 1073.0, "HSE06": 1131.0, "PBEsol": 1083.0, "RPBE": 1071.0}, {"member": "P_N–N_i(0)", "note": "In r²SCAN it lies 70% above the host's phonon bands. The light atom with the largest share is N (48%), which is nearest to N at 1.35 Å and Ga at 1.92 Å. The two parts aren't bonded to each other, but lie on opposite sides of one Ga.", "r²SCAN": 1263.0, "HSE06": 1325.0, "PBEsol": 1262.0, "RPBE": 1252.0}, {"member": "S_N–N_i(0)", "note": "In r²SCAN it lies 47% above the host's phonon bands. The light atom with the largest share is N (45%), which is nearest to N at 1.44 Å and Ga at 1.87 Å. The two parts aren't bonded to each other, but lie on opposite sides of one Ga.", "r²SCAN": 1090.0, "HSE06": 1145.0, "PBEsol": 1097.0, "RPBE": 1086.0}, {"member": "Sc_Ga–N_i(+1)", "note": "In r²SCAN it lies 108% above the host's phonon bands. The light atom with the largest share is N (52%), which is nearest to N at 1.26 Å and Ga at 1.91 Å.", "r²SCAN": 1540.0, "HSE06": 1614.0, "PBEsol": 1513.0, "RPBE": 1505.0}, {"member": "Sc_Ga–N_i(+2)", "note": "In r²SCAN it lies 150% above the host's phonon bands. The light atom with the largest share is N (50%), which is nearest to N at 1.18 Å and Ga at 2.02 Å.", "r²SCAN": 1858.0, "HSE06": 1997.0, "PBEsol": 1789.0, "RPBE": 1777.0}, {"member": "Sc_Ga–N_i(-1)", "note": "In r²SCAN it lies 48% above the host's phonon bands. The light atom with the largest share is N (66%), which is nearest to N at 1.45 Å and Ga at 1.80 Å. Its form may be metastable in r²SCAN.", "r²SCAN": 1098.0, "HSE06": 1146.0, "PBEsol": 1102.0, "RPBE": 1086.0}, {"member": "Sc_Ga–N_i(0)", "note": "In r²SCAN it lies 74% above the host's phonon bands. The light atom with the largest share is N (59%), which is nearest to N at 1.34 Å and Ga at 1.84 Å.", "r²SCAN": 1289.0, "HSE06": 1345.0, "PBEsol": 1283.0, "RPBE": 1265.0}, {"member": "Mn_Ga–N_i(-1)", "note": "In r²SCAN it lies 50% above the host's phonon bands. The light atom with the largest share is N (48%), which is nearest to N at 1.43 Å and Ga at 1.86 Å.", "r²SCAN": 1113.0, "HSE06": 1182.0, "PBEsol": 1100.0, "RPBE": 1082.0}, {"member": "Fe_Ga–N_i(-1)", "note": "In r²SCAN it lies 54% above the host's phonon bands. The light atom with the largest share is N (49%), which is nearest to N at 1.40 Å and Ga at 1.86 Å.", "r²SCAN": 1141.0, "HSE06": 1213.0, "PBEsol": 1125.0, "RPBE": 1107.0}, {"member": "Fe_Ga–N_i(0)", "note": "In r²SCAN it lies 73% above the host's phonon bands. The light atom with the largest share is N (56%), which is nearest to N at 1.32 Å and Fe at 1.76 Å.", "r²SCAN": 1286.0, "HSE06": 1351.0, "PBEsol": 1280.0, "RPBE": 1267.0}, {"member": "Ge_Ga–N_i(+1)", "note": "In r²SCAN it lies 71% above the host's phonon bands. The light atom with the largest share is N (51%), which is nearest to N at 1.34 Å and Ge at 1.81 Å.", "r²SCAN": 1272.0, "HSE06": 1338.0, "PBEsol": 1280.0, "RPBE": 1268.0}, {"member": "Ge_Ga–N_i(0)", "note": "In r²SCAN it lies 49% above the host's phonon bands. The light atom with the largest share is N (42%), which is nearest to N at 1.43 Å and Ga at 1.85 Å.", "r²SCAN": 1107.0, "HSE06": 1165.0, "PBEsol": 1114.0, "RPBE": 1101.0}, {"member": "Sn_Ga–N_i(0)", "note": "In r²SCAN it lies 42% above the host's phonon bands. The light atom with the largest share is N (44%), which is nearest to N at 1.45 Å and Ga at 1.86 Å.", "r²SCAN": 1055.0, "HSE06": 1112.0, "PBEsol": 1065.0, "RPBE": 1044.0}], "agreement": {"margin": 10.0, "all methods": {"on_each_member's_sign": {"agree": 28, "disagree": 0}, "on_each_pair's_order": {"agree": 355, "disagree": 4, "too_close_to_tell": 19}}, "RPBE against r²SCAN": {"on_each_member's_sign": {"agree": 28, "disagree": 0}, "on_each_pair's_order": {"agree": 358, "disagree": 1, "too_close_to_tell": 19}, "mean_difference": -26.6, "mean_absolute_difference_as_percent_of_the_mean_size": 2.0, "mean_absolute_difference_in_changes_between_members_as_percent_of_their_mean_size": 9.1}, "HSE06 against r²SCAN": {"on_each_member's_sign": {"agree": 27, "disagree": 0}, "on_each_pair's_order": {"agree": 333, "disagree": 1, "too_close_to_tell": 17}, "mean_difference": 70.3, "mean_absolute_difference_as_percent_of_the_mean_size": 5.4, "mean_absolute_difference_in_changes_between_members_as_percent_of_their_mean_size": 11.9}, "PBEsol against r²SCAN": {"on_each_member's_sign": {"agree": 27, "disagree": 0}, "on_each_pair's_order": {"agree": 331, "disagree": 0, "too_close_to_tell": 20}, "mean_difference": -11.8, "mean_absolute_difference_as_percent_of_the_mean_size": 1.2, "mean_absolute_difference_in_changes_between_members_as_percent_of_their_mean_size": 8.3}}}]}